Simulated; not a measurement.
{"formula": "YAu2Zn", "space_group": "Fm-3m", "property": "plasma frequency and Fermi velocity", "method": {"name": "r²SCAN", "program": "The DFT code and BoltzTraP2 26.3.1", "known_error": "In our tests on 28 metals, its plasma frequencies missed the measured ones by 13% in the median and were mostly too high, most of all in the magnets Fe and FeSn, at 1.7 and 2.6 times the measured."}, "notes": ["BoltzTraP2 interpolated the bands from 220 irreducible k-points. The sums over the Fermi surface are at 300 K, without spin–orbit coupling. The plasma frequency is Drude's, unscreened. All electrons are taken to have one mean free path λ, which isn't calculated. Correlations that make electrons heavier are left out."], "structure": {"cell": {"a": 6.781}, "sites": [["Y", "4a", 0, 0, 0], ["Au", "8c", 0.25, 0.25, 0.25], ["Zn", "4b", 0.5, 0.5, 0.5]], "relaxed_in": "r²SCAN", "starting_structure": "a guess, made by putting other elements into another crystal's structure, and relaxing or resizing it with learned potentials"}, "values": {"plasma_frequency_eV": 6.93, "rms_fermi_velocity_1e5_m_per_s": 8.8, "resistivity_times_mean_free_path_1e-16_ohm_m2": 9.56}, "ground_state": {"method": "r²SCAN", "program": "dft", "energy_above_hull_meV_per_atom": 73, "magnetic_order": "none"}, "notes_on_the_results": {"notes": ["On their own k-mesh, these sums have 0.46 states per eV and atom at the Fermi level."]}, "run_times": {"this_property": ["r²SCAN single point with band energies, 5 runs (4 atoms, 8×8×8 k-mesh): from 4 s (bands at 45 k-points) to 17 s (bands at 220 k-points) on 4 vCPUs (Intel Xeon), summing to 53 s.", "BoltzTraP2, band interpolation and Boltzmann transport, 3 runs (4 atoms, 4 bands): from 10 s (104 irreducible k-points) to 12 s (45 irreducible k-points) on 4 vCPUs (AMD EPYC), summing to 32 s.", "Together these used 5.7 vCPU-minutes."]}}